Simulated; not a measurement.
{"formula": "RbCuPdS5", "space_group": "P2_1/m", "property": "orbital make-up of the electronic states", "method": {"name": "r²SCAN, with Löwdin's projections of the states", "program": "our DFT code", "known_error": "In our tests on 61 crystals, our DFT code and VASP agreed within 0.05 eV on a centre and 1 point on a share nine times in ten, but another choice of orbitals often changes a share by 10 to 60% of itself, and typically moves a centre by 0.1 eV, or by 0.3 for an early metal's d and 0.7 for a metal's p."}, "notes": ["Our DFT code projects the states on free atoms' orbitals, made orthogonal by Löwdin's method, and our own script averages over energy, so counts and shares are approximate.", "A shell's centre is the mean energy of the middle 80% of its filled states, over all its element's atoms, and its marks are the means around their 10% and 90% points. Its count includes its share of the bonds, so a formally empty shell has one too.", "Energies are from the valence-band top, and states are counted down to −12 eV, or −17 for Rb 4p and S 3p. A shell may have gaps between its marks, so its centre is a mean and needn't be a level. Weight in a distant band can pull a mark far out, and the centre too.", "The shares of the highest filled and the lowest empty state are means over any states that are degenerate with them. Those within 0.3 eV can differ, since a flatter band nearby can outweigh that state.", "The rest of the states lies in shells that aren't named, such as most elements' outer s, or in no orbital, as between the atoms. Most metals' empty p shells aren't projected on, so their neighbours' counts and shares take in part of that weight.", "These states are calculated without spin–orbit coupling, which would split Rb 4p.", "The remaining notes are on the crystal's structure and ground state.", "r²SCAN puts Cu's and Ag's filled d levels too high, so such a compound's gap is typically 0.6 to 1.1 eV too narrow, and can close."], "values": {"filled_shells": {"Rb 4p": {"electrons_per_atom": 6.0, "centre_eV": -10.66, "lower_mark_eV": -10.9, "upper_mark_eV": -10.5}, "Cu 3d": {"electrons_per_atom": 9.7, "centre_eV": -2.19, "lower_mark_eV": -4.1, "upper_mark_eV": -0.9}, "Pd 4d": {"electrons_per_atom": 9.1, "centre_eV": -2.67, "lower_mark_eV": -5.4, "upper_mark_eV": -1.1}, "S 3p": {"electrons_per_atom": 4.4, "centre_eV": -3.95, "lower_mark_eV": -7.7, "upper_mark_eV": -0.8}}, "shares_within_0.3_eV_of_the_valence_band_top_percent": {"S 3p": 62, "Cu 3d": 21, "Pd 4d": 11, "the rest": 6}, "shares_within_0.3_eV_of_the_conduction_band_bottom_percent": {"S 3p": 60, "Pd 4d": 27, "Cu 3d": 2, "the rest": 10}, "shares_of_the_highest_filled_state_percent": {"S 3p": 67, "Cu 3d": 24, "Pd 4d": 5, "the rest": 4}, "shares_of_the_lowest_empty_state_percent": {"S 3p": 59, "Pd 4d": 30, "Cu 3d": 1, "the rest": 10}}, "structure": {"cell": {"a": 6.123, "b": 6.813, "c": 8.709, "beta": 101.57}, "sites": [["Rb", "2e", 0.2308, 0.25, 0.4442], ["Cu", "2e", 0.4155, 0.25, 0.8894], ["Pd", "2a", 0, 0, 0], ["S", "2e", 0.5638, 0.25, 0.1535], ["S", "2e", 0.7822, 0.25, 0.6194], ["S", "2e", 0.7815, 0.25, 0.8536], ["S", "4f", 0.2113, 0.5149, 0.8007]], "relaxed_in": "r²SCAN", "starting_structure": "a guess, made by putting other elements into another crystal's structure, and relaxing or resizing it with learned potentials"}, "ground_state": {"method": "r²SCAN", "program": "our DFT code", "energy_above_hull_meV_per_atom": 0, "magnetic_order": "none"}, "notes_on_the_results": {"notes": ["The highest energy at which Rb 4p holds most of the states is −10.43 eV, and the next band begins 3.30 eV above that."]}, "run_times": {"this_property": ["Our DFT code, r²SCAN single point with density of states (16 atoms, 60 k-points, 560-point k-mesh for the density of states): 36 s on 16 vCPUs (Intel Xeon)."]}}